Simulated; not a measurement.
{"property": "nucleation of a metal on a surface: a small cluster, flat against heaped", "metal": "Ta", "atoms": 6, "substrate": "hydroxylated α-Al₂O₃(0001), with 15.3 bridging OH per nm²", "series": ["Ta clusters on hydroxylated α-Al₂O₃(0001), with 15.3 bridging OH per nm², by the number of atoms", "Clusters of 6 atoms on hydroxylated α-Al₂O₃(0001), with 15.3 bridging OH per nm², by the metal", "Clusters of 6 Ta atoms, by the substrate"], "slab": "The slab was cut from the bulk crystal, with 4 Al–O₃–Al layers, of which the lowest is held. Each outer Al was replaced by three H. Its back is bare and relaxed. Its cell has 154 atoms.", "method": "Plane-wave PAW DFT, with a dipole correction, a 2×2 k-mesh and 0.03 eV of Gaussian smearing, from which the energies are extrapolated to none. r²SCAN+rVV10 (cutoff 570 eV) chose the structures. PBEsol (510 eV) and rev-vdW-DF2 (510 eV) relaxed those again wherever they give a value, with no wider search. All are on r²SCAN+rVV10's lattice. HSE06+D3(BJ) (510 eV) gives single points on r²SCAN+rVV10's structures. In the DFT code each final energy had a search for lower electronic states with collinear spins, which doesn't try every magnetic order. There is no spin–orbit, zero-point or thermal term, and no vibrations were calculated. The free atom is in each method's lowest state, which needn't be the real atom's.", "search": "The learned potentials PET-MAD-S v1.6.0 and PET-OMat-S v1.0.0 (with D3) and a third one relaxed 526 random, grown and altered starts, and any that split or came within 4.3 Å of its periodic image was dropped. r²SCAN+rVV10 at 450 eV on a 1×1 k-mesh shifted off Γ began to relax 24 of their low structures, and went on with 9, of which 3 had the full settings. A potential also chose some of the relaxations' steps, but every structure here ends on DFT's own forces (at most 0.06 eV/Å, or 0.08 in the other relaxed methods).", "definitions": "A cluster is heaped if an atom sits on top of others, or stands over 1.2 Å above one and clearly further from the slab, so an upright one counts. Any other is called flat, and can be tilted, puckered or even three-dimensional. Either may be a saddle. One under which a bond of the slab has parted counts apart, as reacted. Reactions, alloying and defects weren't searched for. But for their difference, the energies are of the lower of flat and heaped, and a positive binding is a gain.", "known_errors": "This method missed our own marks against measurements. In r²SCAN+rVV10, dimers' binding on metals had a median error of 47% (0.09 eV; always guessing the measured median gives 34%), too strong in 6 of 14, with the right sign in 10 of 11 changes over 0.1 eV. Lone atoms' binding, nearly all on metals, had a median error of 26% (0.53 eV; always guessing the measured median gives 15%), too strong in 21 of 26, with the right sign in 48 of 62 changes over 0.1 eV. Whether the flat cluster of six is the lower gave the observed wetting in 50 of 59 pairs, and wrongly said 'wets' in 9 and 'does not wet' in 0, while guessing that metals alone are wetted gets 50. No nitride, silica or passivated face was among these. A search of twice the effort from another seed, on 25 random pairs of this sort, ended over 0.1 eV lower for 8 of 129 structures and as much higher for 1 (by at most 1.2 eV, or 11% of that one's binding against free atoms). It found 6 forms that the first hadn't, and missed 3. With a denser mesh (and a metal one layer thicker) or a wider sheet, the binding per atom of 12 clusters of four against free atoms moved by at most 0.09 eV (2%). Heaped less flat moved by at most 0.11 eV (10% of its mean size), but for one case whose new search missed the lowest heap, by 2.0 eV.", "doubts": ["Some of these results are doubtful; see the notes after them."], "note": "Its flat form's atoms differ in height by 1.0 Å, so that form isn't a level layer.", "energies_eV": {"heaped less flat, for the whole cluster (positive if flat is lower)": {"r²SCAN+rVV10": -3.69, "PBEsol": -3.73, "rev-vdW-DF2": -3.64, "HSE06+D3(BJ)": -3.53}, "binding per atom, against lone adatoms": {"r²SCAN+rVV10": 3.75, "PBEsol": 4.33, "rev-vdW-DF2": 3.98, "HSE06+D3(BJ)": 3.46}, "binding of the last atom, against a lone adatom": {"r²SCAN+rVV10": 4.69, "PBEsol": 5.62, "rev-vdW-DF2": 5.12}, "energy per atom over the bulk metal": {"r²SCAN+rVV10": 3.06, "PBEsol": 2.97, "rev-vdW-DF2": 2.81}, "binding per atom, against free atoms": {"r²SCAN+rVV10": 5.25, "PBEsol": 5.97, "rev-vdW-DF2": 5.44, "HSE06+D3(BJ)": 5.03}, "binding against two clusters, of 4 and 2 atoms": {"r²SCAN+rVV10": 6.53, "PBEsol": 6.78, "rev-vdW-DF2": 6.33, "HSE06+D3(BJ)": 6.37}, "binding against two clusters, of 3 and 3 atoms": {"r²SCAN+rVV10": 7.44, "PBEsol": 7.86, "rev-vdW-DF2": 7.36}}, "agreement_on_the_sign": {"heaped less flat, for the whole cluster (positive if flat is lower)": "all 4 methods agree", "binding per atom, against lone adatoms": "all 4 methods agree"}, "reacted_over_the_lowest_intact_in_r²SCAN+rVV10_eV": -2.17, "structures_in_r²SCAN+rVV10": {"surface_cell_ang": [[12.58, 0.0], [-6.29, 10.89]], "flat": {"shape": "three-dimensional", "raised_atoms": 0, "distances_between_neighbours_ang": [2.34, 2.36, 2.53, 2.56, 2.6, 2.64, 2.65, 2.69, 2.75], "each_atom's_nearest_in_the_slab_ang": ["O 2.24", "O 2.25, H 2.54", "O 2.18", "O 2.22", "H 2.38", "O 2.36, H 2.67"], "heights_over_the_clean_slab's_highest_atom_but_H_ang": [2.2, 2.27, 2.12, 2.27, 3.18, 2.41], "largest_move_of_a_slab_atom_but_H_ang": 0.2, "bader_charge_e": 0.56, "atoms'_Hirshfeld_moments_muB": [0.3, 0.0, -0.3, 0.3, 0.2, -0.6], "moment_of_the_cell_muB": 0.0, "highest_filled_and_lowest_empty_level_on_the_mesh_from_the_vacuum_eV": [-3.7, -3.23], "binding_within_the_cluster_lifted_off_and_frozen_eV": 23.1, "binding_of_that_frozen_cluster_to_the_slab_eV": 4.68, "distance_to_its_periodic_image_ang": 7.5, "atoms_from_its_middle_ang": ["Ta 1.24 0.41 -0.20", "Ta 0.58 -2.26 -0.13", "Ta -1.19 -0.31 -0.29", "Ta 2.84 -1.58 -0.14", "Ta -0.65 2.06 0.77", "Ta -2.82 1.68 0.00"], "nearest_slab_atoms_ang": ["O -1.28 -0.16 -2.46", "O 3.15 -1.72 -2.33", "O 1.33 0.37 -2.44", "O 0.53 -2.40 -2.38", "O -3.11 1.88 -2.33", "H -0.44 2.14 -1.60", "H -0.45 -2.40 -2.45", "H -1.36 -1.10 -2.70", "H 2.09 0.97 -2.59", "H 3.32 -2.68 -2.44", "H -2.31 2.43 -2.51", "H 4.04 0.56 -1.52", "H 2.05 -4.24 -1.54", "H -2.37 -2.77 -1.53", "H -3.87 -0.88 -1.51", "H 5.52 -1.23 -1.52", "H -1.98 4.18 -1.57", "H 2.26 3.02 -1.50", "H -4.73 3.61 -1.53", "O -0.43 2.30 -2.61"]}, "heaped": {"shape": "three-dimensional", "raised_atoms": 4, "distances_between_neighbours_ang": [2.48, 2.54, 2.56, 2.58, 2.59, 2.59, 2.59, 2.63, 2.65, 2.67, 2.82, 3.15, 3.27], "each_atom's_nearest_in_the_slab_ang": ["O 2.33, H 2.63", "H 4.59", "H 4.28", "H 2.77", "O 2.24, O 2.36, H 2.40", "H 2.75"], "heights_over_the_clean_slab's_highest_atom_but_H_ang": [2.22, 4.78, 4.41, 3.55, 1.87, 3.6], "largest_move_of_a_slab_atom_but_H_ang": 0.13, "bader_charge_e": 0.3, "atoms'_Hirshfeld_moments_muB": [0.1, -0.4, -0.1, 0.6, -0.7, 0.5], "moment_of_the_cell_muB": 0.0, "highest_filled_and_lowest_empty_level_on_the_mesh_from_the_vacuum_eV": [-3.24, -2.6], "binding_within_the_cluster_lifted_off_and_frozen_eV": 28.17, "binding_of_that_frozen_cluster_to_the_slab_eV": 3.31, "distance_to_its_periodic_image_ang": 8.7, "atoms_from_its_middle_ang": ["Ta -0.87 0.61 -1.19", "Ta -1.17 0.79 1.38", "Ta 0.90 -0.80 1.01", "Ta -1.30 -1.56 0.15", "Ta 1.35 -0.62 -1.54", "Ta 1.09 1.59 0.19"], "nearest_slab_atoms_ang": ["O 0.37 -0.84 -3.54", "O -1.51 1.20 -3.34", "O 2.85 -0.35 -3.34", "H 1.25 1.55 -2.55", "H 0.41 -1.82 -3.64", "H -0.80 1.88 -3.49", "H -2.10 -1.47 -2.51", "H 3.57 0.30 -3.26", "H 2.49 -3.21 -2.54", "O 1.22 1.66 -3.54", "O 2.17 -2.94 -3.40", "H -0.69 -3.24 -2.52", "Al 1.51 0.22 -4.72", "Al -1.21 -0.32 -4.38", "O -2.33 -1.39 -3.46"]}, "reacted": {"shape": "three-dimensional", "distances_between_neighbours_ang": [2.51, 2.52, 2.55, 2.56, 2.62, 2.62, 2.63, 2.63, 2.64, 2.68, 2.82, 3.21, 3.48], "each_atom's_nearest_in_the_slab_ang": ["H 2.53", "H 4.29", "H 1.95", "H 3.09", "O 2.24, O 2.28, H 2.51, H 2.57, H 2.57", "H 1.86, O 2.19, O 2.25, O 2.40"], "heights_over_the_clean_slab's_highest_atom_but_H_ang": [3.35, 4.49, 3.46, 4.22, 1.86, 1.68], "slab_bonds_parted": {"H–O": 1}, "largest_move_of_a_slab_atom_but_H_ang": 0.15, "bader_charge_e": 1.46, "atoms'_Hirshfeld_moments_muB": [0.5, -0.1, 0.1, -0.1, 0.1, -0.4], "moment_of_the_cell_muB": 0.0, "highest_filled_and_lowest_empty_level_on_the_mesh_from_the_vacuum_eV": [-3.38, -2.7], "distance_to_its_periodic_image_ang": 8.9, "atoms_from_its_middle_ang": ["Ta 2.00 0.49 0.17", "Ta 0.61 -1.28 1.32", "Ta -1.74 -0.76 0.28", "Ta -0.26 1.18 1.05", "Ta 0.34 -0.91 -1.32", "Ta -0.96 1.28 -1.50"], "nearest_slab_atoms_ang": ["H -2.56 0.54 -0.91", "O -0.60 -0.09 -3.17", "O 0.05 2.46 -3.12", "O 1.01 -2.09 -3.16", "O -2.50 2.17 -3.11", "H -2.65 2.80 -2.38", "H -1.55 -2.25 -2.29", "H 2.08 0.67 -2.36", "H 1.84 -1.57 -3.29", "H -2.82 -0.03 -3.08", "H 0.82 3.06 -3.01", "O 2.02 0.53 -3.33", "Al 0.49 0.97 -4.16", "O -1.60 -2.53 -3.23", "H -1.26 4.33 -2.31", "Al -0.47 -1.56 -4.41"]}}, "states_in_HSE06+D3(BJ)": {"flat": {"moment_of_the_cell_muB": 0.0, "highest_filled_and_lowest_empty_level_on_the_mesh_from_the_vacuum_eV": [-3.69, -2.92]}, "heaped": {"moment_of_the_cell_muB": 0.0, "highest_filled_and_lowest_empty_level_on_the_mesh_from_the_vacuum_eV": [-3.35, -2.35]}, "clean slab": {"band_edges_from_the_vacuum_on_a_3x3_mesh_through_Gamma_eV": [-6.32, -0.63]}, "D3's_part_of_heaped_less_flat_which_can_jump_with_coordination_eV": 0.89}, "lone_adatom": {"binding_against_the_free_atom_eV": {"r²SCAN+rVV10": 1.5, "PBEsol": 1.63, "rev-vdW-DF2": 1.46, "HSE06+D3(BJ)": 1.57}, "in_r²SCAN+rVV10": {"each_atom's_nearest_in_the_slab_ang": ["O 2.09"], "heights_over_the_clean_slab's_highest_atom_but_H_ang": [2.14], "largest_move_of_a_slab_atom_but_H_ang": 0.13, "bader_charge_e": 0.09, "atoms'_Hirshfeld_moments_muB": [2.8], "moment_of_the_cell_muB": 3.0, "highest_filled_and_lowest_empty_level_on_the_mesh_from_the_vacuum_eV": [-3.35, -2.15]}}, "free_atom's_unpaired_electrons": {"r²SCAN+rVV10": 3.0, "PBEsol": 3.0, "rev-vdW-DF2": 3.0, "HSE06+D3(BJ)": 3.0}, "bulk_metal_cohesive_energy_eV": {"r²SCAN+rVV10": 8.3, "PBEsol": 8.93, "rev-vdW-DF2": 8.26}, "clean_slab_in_r²SCAN+rVV10": {"band_edges_from_the_vacuum_on_a_3x3_mesh_through_Gamma_eV": [-5.57, -0.57]}, "other_runs": "Those of the lone adatom, the clean slab and the other references are in this pair's record of two atoms, and each smaller cluster's in its own.", "notes_on_the_results": {"doubts": ["Under the flat cluster, a slab atom over 4.5 Å away moved by 1.6 Å, so its energy may include a change of the surface itself.", "With 1, 2, 3, 4, 5 and 6 Ta a reacted structure lies lower in r²SCAN+rVV10, so the intact ones that the energies use are only metastable."]}, "run_times": ["relaxations with a learned potential, and not DFT, 5 runs (160 atoms): 1 to 30 s each on one shared H100.", "search for a cluster's structures on the learned potential PET-MAD-S v1.6.0 (160 atoms): 1,686 s on 8 vCPUs (AMD EPYC).", "search for a cluster's structures on the learned potential PET-OMat-S v1.0.0 (160 atoms): 2,036 s on 8 vCPUs (AMD EPYC).", "r²SCAN+rVV10 points of a first look at a cluster, in the DFT code, 9 runs (160 atoms): 384 to 894 s each on 8 vCPUs (AMD EPYC 9755, Intel Xeon).", "r²SCAN+rVV10 points of a first look at a cluster (first steps chosen on PET-MAD-S v1.6.0, corrected to them), in the DFT code, 6 runs (160 atoms): 522 to 2,174 s each on 8 vCPUs (AMD EPYC, AMD EPYC 9755, Intel Xeon).", "r²SCAN+rVV10 points of a first look at a cluster (first steps chosen on PET-OMat-S v1.0.0, corrected to them), in the DFT code, 9 runs (160 atoms): 596 to 1,296 s each on 8 vCPUs (AMD EPYC, AMD EPYC 9755, Intel Xeon).", "r²SCAN+rVV10 points that relax a cluster (first steps chosen on PET-OMat-S v1.0.0, corrected to them), in the DFT code, 2 runs (160 atoms): 615 to 1,680 s each on 8 vCPUs (AMD EPYC 9755, Intel Xeon).", "r²SCAN+rVV10 points that relax a cluster, in the DFT code, 6 runs (160 atoms): 382 to 1,711 s each on 8 vCPUs (AMD EPYC, AMD EPYC 9755, Intel Xeon).", "r²SCAN+rVV10 points that relax a cluster (first steps chosen on PET-MAD-S v1.6.0, corrected to them), in the DFT code (160 atoms): 1,169 s on 8 vCPUs (Intel Xeon).", "r²SCAN+rVV10 points that relax a cluster, with the search for lower states (first steps chosen on PET-OMat-S v1.0.0, corrected to them), in the DFT code (160 atoms): 1,019 s on 16 vCPUs (AMD EPYC).", "r²SCAN+rVV10 points that relax a cluster, with the search for lower states, in the DFT code, 2 runs (160 atoms): 2,496 to 5,366 s each on 16 vCPUs (Intel Xeon, Intel Xeon 6975P-C).", "PBEsol points that relax a cluster, with the search for lower states (first steps chosen on PET-OMat-S v1.0.0, corrected to them), in the DFT code (160 atoms): 1,723 s on 16 vCPUs (AMD EPYC 9755).", "rev-vdW-DF2 points that relax a cluster, with the search for lower states (first steps chosen on PET-OMat-S v1.0.0, corrected to them), in the DFT code (160 atoms): 930 s on 16 vCPUs (AMD EPYC).", "HSE06+D3(BJ) single point of a cluster on its slab, with the search for lower states, in the DFT code, 2 runs (160 atoms): 107 to 166 s each on one H100.", "r²SCAN+rVV10 single points of a cluster lifted off its slab, with the search for lower states, in the DFT code, 2 runs (6 atoms): 394 to 488 s each on 8 vCPUs (AMD EPYC 9755).", "PBEsol points that relax a cluster, with the search for lower states, in the DFT code (160 atoms): 5,510 s on 16 vCPUs (Intel Xeon).", "rev-vdW-DF2 points that relax a cluster, with the search for lower states, in the DFT code (160 atoms): 1,899 s on 16 vCPUs (Intel Xeon Platinum 8488C)."]}